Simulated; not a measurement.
{"formula": "LuBr2Cl", "space_group": "C2", "property": "effective masses", "method": {"name": "r²SCAN+rVV10 without spin–orbit coupling or phonons, as the bare bands' conductivity masses, averaged over each edge's carriers at 300 K", "program": "The DFT code and BoltzTraP2 26.3.1", "known_error": "In our tests against HSE06 with spin–orbit coupling, r²SCAN's mean masses were 8% off for the electrons of 12 semiconductors and 13% off for the holes of nine, which were mostly too light."}, "notes": ["The layers lie in the ab plane.", "A carrier's mass is the harmonic mean over directions.", "The distance to the next band is the least at one k-point, among the states within 0.1 eV of the edge.", "Coordinates of k are in the reciprocal axes of the conventional cell.", "The remaining notes are on the crystal's structure and ground state.", "The gap of a halide in r²SCAN+rVV10 is typically 25 to 35% too narrow, by our tests."], "values": {"electron_mass_mₑ": 0.96, "electron_masses_by_direction_mₑ": {"along b": 0.68, "at 4° from [101]": 0.84, "at 6° from [10−1]": 2.2}, "electron_mass_within_layers_mₑ": 0.89, "electron_density_of_states_mass_mₑ": 1.1, "effective_density_of_conduction_states_at_300_K_per_cm3": 2.8e+19, "conduction_bottom_at": "zone-boundary point k = (0, 1, 0)", "distance_to_the_next_conduction_band_eV": 0.35, "hole_mass_mₑ": 1.7, "hole_masses_by_direction_mₑ": {"at 20° from the normal to the ab plane": 0.73, "at 20° from a": 3.4, "along b": 6.6}, "hole_mass_within_layers_mₑ": 3.5, "hole_density_of_states_mass_mₑ": 2.2, "effective_density_of_valence_states_at_300_K_per_cm3": 8.2e+19, "valence_top_at": "Γ", "distance_to_the_next_valence_band_eV": 0.13}, "structure": {"cell": {"a": 6.757, "b": 11.89, "c": 6.596, "beta": 108.73}, "sites": [["Lu", "2a", 0, 0, 0], ["Lu", "2a", 0, 0.3343, 0], ["Br", "4c", 0.2303, 0.1663, 0.2538], ["Br", "4c", 0.2485, 0.3406, 0.745], ["Cl", "4c", 0.2506, 0.4852, 0.226]], "relaxed_in": "r²SCAN+rVV10", "starting_structure": "a guess, made by putting other elements into another crystal's structure, and relaxing or resizing it with learned potentials"}, "ground_state": {"method": "r²SCAN+rVV10", "program": "dft", "energy_above_hull_meV_per_atom": 2, "magnetic_order": "none"}, "run_times": {"this_property": ["r²SCAN+rVV10 single point with band energies, 5 runs (8 atoms, 36 k-points): from 11 s (bands at 76 k-points) to 23 s (bands at 320 k-points) on 16 vCPUs (Intel Xeon), summing to 78 s.", "BoltzTraP2, band interpolation and Boltzmann transport (8 atoms, 7 bands, 586 irreducible k-points): 7 s on 4 vCPUs (AMD EPYC).", "Together these used 21 vCPU-minutes."]}}